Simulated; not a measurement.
{"formula": "Hf5Ru6Ga", "space_group": "Immm", "property": "orbital make-up of the electronic states", "method": {"name": "r²SCAN, with Löwdin's projections of the states", "program": "our DFT code", "known_error": "In our tests on 61 crystals, our DFT code and VASP agreed within 0.05 eV on a centre and 1 point on a share nine times in ten, but another choice of orbitals often changes a share by 10 to 60% of itself, and typically moves a centre by 0.1 eV, or by 0.3 for an early metal's d and 0.7 for a metal's p."}, "notes": ["Our DFT code projects the states on free atoms' orbitals, made orthogonal by Löwdin's method, and our own script averages over energy, so counts and shares are approximate.", "A shell's centre is the mean energy of the middle 80% of its filled states, over all its element's atoms, and its marks are the means around their 10% and 90% points. Its count includes its share of the bonds, so a formally empty shell has one too.", "Energies are from the Fermi level, and states are counted down to −12 eV, or −17 for Hf 5d, Ga 4s and Ga 4p. A shell may have gaps between its marks, so its centre is a mean and needn't be a level. Weight in a distant band can pull a mark far out, and the centre too.", "Densities of states are of both spins, and are converged to about 5%, except beside narrow peaks and in dips. Those at the Fermi level are averaged over about 0.1 eV, so beside a steep edge they take in its tail.", "The rest of the states lies in shells that aren't named, such as most elements' outer s, or in no orbital, as between the atoms. Most metals' empty p shells aren't projected on, so their neighbours' counts and shares take in part of that weight.", "These states are calculated without spin–orbit coupling, which would split Hf 5d."], "structure": {"cell": {"a": 4.51, "b": 6.405, "c": 13.537}, "sites": [["Hf", "2a", 0, 0, 0], ["Hf", "4i", 0, 0, 0.341], ["Hf", "4j", 0.5, 0, 0.1686], ["Ru", "4h", 0, 0.2528, 0.5], ["Ru", "8l", 0, 0.2496, 0.1668], ["Ga", "2d", 0.5, 0, 0.5]], "relaxed_in": "r²SCAN", "starting_structure": "a guess, made by putting other elements into another crystal's structure, and relaxing or resizing it with learned potentials"}, "values": {"filled_shells": {"Hf 5d": {"electrons_per_atom": 2.8, "centre_eV": -2.75, "lower_mark_eV": -4.5, "upper_mark_eV": -0.9}, "Ru 4d": {"electrons_per_atom": 7.4, "centre_eV": -2.4, "lower_mark_eV": -4.1, "upper_mark_eV": -1.0}, "Ga 4s": {"electrons_per_atom": 1.1, "centre_eV": -7.12, "lower_mark_eV": -8.2, "upper_mark_eV": -2.5}, "Ga 4p": {"electrons_per_atom": 2.2, "centre_eV": -3.36, "lower_mark_eV": -5.3, "upper_mark_eV": -1.0}}, "states_at_the_fermi_level_per_eV_per_atom": 0.2, "mean_states_per_eV_per_atom_in_ranges_from_the_fermi_level": {"−1.5 to 0 eV": 0.84, "−0.3 to 0 eV": 0.33, "0 to 0.3 eV": 0.16, "0 to 1.5 eV": 0.34}, "shares_at_the_fermi_level_percent": {"Ru 4d": 36, "Hf 5d": 28, "Ga 4p": 8, "Ga 4s": 1, "the rest": 27}, "states_at_the_fermi_level_per_eV_per_atom_of_its_element": {"Hf 5d": 0.13, "Ru 4d": 0.15, "Ga 4s": 0.031, "Ga 4p": 0.2}}, "ground_state": {"method": "r²SCAN", "program": "our DFT code", "energy_above_hull_meV_per_atom": 0, "magnetic_order": "none"}, "notes_on_the_results": {"notes": ["Within 1.5 eV of the Fermi level the density of states, per eV and atom and averaged over about 0.1 eV, is highest (1.53) at the lower end of that range. Within 1.5 eV of the Fermi level it is lowest (0.092) at +0.60 eV."]}, "run_times": {"this_property": ["Our DFT code, r²SCAN single point with density of states (12 atoms, 8×8×8 k-mesh, 15×15×15 k-mesh for the density of states): 87 s on 16 vCPUs (Intel Xeon)."]}}